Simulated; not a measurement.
{"formula": "HfH2Po", "space_group": "R3m", "property": "band gap", "method": {"name": "HSE06, without phonons or spin–orbit coupling, but for the values that name the coupling", "program": "dft", "known_error": "We have no test against measurement on compounds of Po or At, and in our tests on 56 of Tl, Pb or Bi, HSE06 without spin–orbit coupling missed the measured gap by 0.5 eV on average, and was usually too wide."}, "notes": ["HSE06's band edges were sought on its k-mesh, at points where the ground state's bands lie at or near their edges, and where its own levels pointed to a narrower gap. So a place that symmetry doesn't fix is usually taken from those bands, and is only rough.", "The change that spin–orbit coupling makes to the gap is from HSE06 made self-consistent with it.", "The gap with the coupling is the one to compare with measurement.", "In our tests on 16 gaps under 4 eV, HSE06 with the coupling was 0.2 eV narrower than measured on average, and it can be 1 eV narrower in an ionic crystal.", "Coordinates of k are in the reciprocal axes of the conventional cell.", "The remaining notes are on the crystal's structure and ground state.", "Nearly all the compounds of Po from which the hull is built are copies of like elements' compounds, so a missing competing phase is likelier than usual.", "The ground state's two gaps alone don't show whether spin–orbit coupling has inverted the bands."], "caution": "Some of these results are doubtful; see the notes after them.", "structure": {"cell": {"a": 3.621, "c": 15.537}, "sites": [["Hf", "3a", 0, 0, 0], ["H", "3a", 0, 0, 0.3202], ["H", "3a", 0, 0, 0.6229], ["Po", "3a", 0, 0, 0.8011]], "relaxed_in": "r²SCAN", "starting_structure": "a guess, made by putting other elements into another crystal's structure, with its cell estimated from like compounds, by learned potentials and a fit to DFT's volumes"}, "values": {"band_gap_eV": 0.55, "gap_type": "indirect", "valence_top_at": "near k = (0.06, 0.03, 1.42)", "conduction_bottom_at": "near k = (0.13, 0.13, 1.5)", "least_direct_gap_eV": 1.13, "least_direct_gap_at": "near k = (0.1, 0.1, 1.49)", "band_gap_with_spin_orbit_eV": 0.24, "least_direct_gap_with_spin_orbit_eV": 0.58}, "ground_state": {"method": "r²SCAN", "program": "dft", "energy_above_hull_meV_per_atom": 43, "band_gap_eV": 0.35, "band_gap_with_spin_orbit_eV": 0.1, "magnetic_order": "none"}, "notes_on_the_results": {"notes": ["At their nearest, the two edges' k-points lie 0.29 Å⁻¹ apart.", "In so narrow a gap the coupling may have inverted the bands, which this calculation doesn't check."]}, "run_times": {"this_property": ["HSE06 single point with band energies (4 atoms, 256 k-points, bands at 4 k-points): 35 s on 16 vCPUs (Intel Xeon).", "HSE06+SOC single point with band energies, 3 runs (4 atoms, 256 k-points): from 3.7 min (bands at 3 k-points) to 11 min (bands at 14 k-points) on 16 vCPUs (Intel Xeon), summing to 22 min.", "Together these used 6.1 vCPU-hours."]}}